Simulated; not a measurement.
{"formula": "VGe2", "space_group": "P6_422", "property": "orbital make-up of the electronic states", "method": {"name": "r²SCAN, with Löwdin's projections of the states", "program": "our DFT code", "known_error": "In our tests on 61 crystals, our DFT code and VASP agreed within 0.05 eV on a centre and 1 point on a share nine times in ten, but another choice of orbitals often changes a share by 10 to 60% of itself, and typically moves a centre by 0.1 eV, or by 0.3 for an early metal's d and 0.7 for a metal's p."}, "notes": ["Our DFT code projects the states on free atoms' orbitals, made orthogonal by Löwdin's method, and our own script averages over energy, so counts and shares are approximate.", "A shell's centre is the mean energy of the middle 80% of its filled states, over all its element's atoms, and its marks are the means around their 10% and 90% points. Its count includes its share of the bonds, so a formally empty shell has one too.", "Energies are from the Fermi level, and states are counted down to −17 eV. A shell may have gaps between its marks, so its centre is a mean and needn't be a level. Weight in a distant band can pull a mark far out, and the centre too.", "Densities of states are of both spins, and are converged to about 5%, except beside narrow peaks and in dips. Those at the Fermi level are averaged over about 0.1 eV, so beside a steep edge they take in its tail.", "The rest of the states lies in shells that aren't named, such as most elements' outer s, or in no orbital, as between the atoms. Most metals' empty p shells aren't projected on, so their neighbours' counts and shares take in part of that weight."], "caution": "The crystal's structure or ground state is in some doubt; see the notes after the results.", "values": {"filled_shells": {"V 3d": {"electrons_per_atom": 4.1, "centre_eV": -1.79, "lower_mark_eV": -5.2, "upper_mark_eV": -0.4}, "Ge 4s": {"electrons_per_atom": 1.4, "centre_eV": -8.85, "lower_mark_eV": -12.7, "upper_mark_eV": -3.2}, "Ge 4p": {"electrons_per_atom": 2.7, "centre_eV": -4.42, "lower_mark_eV": -10.2, "upper_mark_eV": -1.4}}, "states_at_the_fermi_level_per_eV_per_atom": 0.38, "mean_states_per_eV_per_atom_in_ranges_from_the_fermi_level": {"−1.5 to 0 eV": 0.55, "−0.3 to 0 eV": 0.51, "0 to 0.3 eV": 0.48, "0 to 1.5 eV": 0.57}, "shares_at_the_fermi_level_percent": {"V 3d": 86, "Ge 4p": 10, "Ge 4s": 2, "the rest": 2}, "states_at_the_fermi_level_per_eV_per_atom_of_its_element": {"V 3d": 0.98, "Ge 4s": 0.01, "Ge 4p": 0.058}}, "structure": {"cell": {"a": 4.775, "c": 6.582}, "sites": [["V", "3c", 0.5, 0, 0], ["Ge", "6i", 0.1662, 0.3324, 0]], "relaxed_in": "r²SCAN", "starting_structure": "a guess, made by putting other elements into another crystal's structure, and relaxing or resizing it with learned potentials"}, "ground_state": {"method": "r²SCAN", "program": "our DFT code", "energy_above_hull_meV_per_atom": 95, "magnetic_order": "ferromagnetic"}, "notes_on_the_results": {"notes": ["Within 1.5 eV of the Fermi level the density of states, per eV and atom and averaged over about 0.1 eV, is highest (1.04) at the upper end of that range. Within 1.5 eV of the Fermi level it is lowest (0.21) at +0.60 eV.", "The remaining notes are on the crystal's structure and ground state.", "Learned potentials relaxed some other structures of this formula and put them higher, and DFT didn't calculate them, so one may still be lower.", "DFT often gives a metal weak moments that the real one lacks, so this one's may not be real."]}, "run_times": {"this_property": ["Our DFT code, r²SCAN single point with density of states (9 atoms, 486 k-points, 2,560-point k-mesh for the density of states, spin-polarised): 40 s on 16 vCPUs (AMD EPYC)."]}}